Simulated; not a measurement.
{"title": "Ordered monolayers of R–PO(OH)₂ (R = butyl) on bare Al(111)", "method": "Plane-wave PAW DFT in VASP 6.6.1, at 0 K with no vibrations. rev-vdW-DF2 relaxed the structures, and r²SCAN+rVV10, optB88-vdW and BEEF-vdW are single points on those. The three vdW-DFs use VASP's recommended PAW datasets at 500 eV, and r²SCAN+rVV10 harder ones at 600 eV. The single points have real-space projectors, a dipole correction and on a metal a finer mesh of k-points than the relaxations. Smearing is Gaussian, of 0.15 eV on a metal and otherwise 0.03, and energies are extrapolated to none. At each density, rigid molecules with extended chains were packed from random starts, the learned potential PET-MAD-S with D3 relaxed and varied the best of those, and DFT relaxed the lowest few. The free molecule is the lowest of up to four conformers, with its chain extended. A second search on the potential began from the lowest arrangements of the heads and their protons that it had found with ethyl tails.", "known_errors": "This kind of calculation missed our marks against measured monolayers, each of which was compared at its measured density, or else at the one with the lowest energy per molecule. For 33 layers the change of work function was off by 0.5 to 0.6 eV (69 to 87%, by the functional), mostly too negative, which is about as poor as guessing one value. Only 8 of those were measured from a clean face, and there rev-vdW-DF2 was off by 0.4 eV (56%). The tilts of 22 were off by 23° (109%), mostly too large. The thicknesses of 13 were off by 18%, and the densities of 18 by 19%, both mostly too small. The energies are unchecked. A second, harder search of 55 random layers found a packing over 0.1 eV lower for 3 of them, by up to 0.3 eV (16%). It moved their changes of work function, which depend strongly on the packing, by about 0.14 eV (12%) on average, and by up to 1.6 eV. Finer k-points moved 16 layers' energies by at most 0.02 eV (0.3% on average). The layer is a perfect crystal with at most three molecules in its cell, on a flat face. So small a cell can space the heads unevenly, which overstates a layer's crowding. A real layer has disordered chains, domains and pinholes, and may rebuild the face, as thiolates do on Cu, Ag and Au by binding adatoms. The search started from the stated form of the head, with acidic protons free to move, so another form may be lower. No barrier to forming the layer, or to its falling apart, was calculated. The energies leave out the entropy that a gas loses on binding, and any solvent, so they don't by themselves say which density forms. ", "face": {"name": "bare Al(111)", "made": "The slab was cut from the bulk crystal, with 4 atomic layers. The lowest 2 are held at the bulk's places. It keeps the lattice constants of r²SCAN+rVV10, and was relaxed again in each layer's own cell.", "known_error": "This slab is thin: in single points with six more planes, three layers bound 0.05 to 0.14 eV (3 to 4%) more weakly, and their changes of work function were up to 0.1 eV (8%) more negative."}, "molecule": {"formula": "C₄H₁₁O₃P", "smiles": "OP(=O)(O)CCCC", "R": "butyl"}, "equation": "R–PO(OH)₂ → RPO₃H* + ½ H₂", "notation": "* marks what is on the face, and a negative energy is downhill from the clean face and the gas. A tilt is from the face's normal, and the thickness runs from the clean face's highest atom to each molecule's highest, both other than H, and is averaged over the cell's molecules. The change of work function is that of the vacuum level over the face, against that under the slab.", "layers": [{"molecules_per_nm²": 4.84, "area_per_molecule_Å²": 20.7, "molecules_in_the_cell": 1, "k_points": "10×10", "energy_of_the_equation_per_molecule_eV": {"rev-vdW-DF2": -2.68, "r²SCAN+rVV10": -2.73, "optB88-vdW": -2.98, "BEEF-vdW": -2.28}, "energy_per_area_in_rev-vdW-DF2_eV_per_nm²": -13.0, "change_of_work_function_eV": {"rev-vdW-DF2": -2.14, "r²SCAN+rVV10": -2.27, "optB88-vdW": -2.1, "BEEF-vdW": -2.07}, "work_function_of_the_clean_slab_eV": {"rev-vdW-DF2": 4.3, "r²SCAN+rVV10": 4.21, "optB88-vdW": 4.26, "BEEF-vdW": 4.32}, "tilt_of_each_tail_degrees": [38], "thickness_Å": 7.4, "gauche_bonds_within_the_cell's_tails": 0, "each_molecule's_bonds_to_the_face_Å": ["O–Al 1.92, O–Al 2.00"], "packings_relaxed_with_the_potential": 225, "DFT's_other_packings_above_it_eV_per_molecule": [0.03, 0.07]}, {"molecules_per_nm²": 4.15, "area_per_molecule_Å²": 24.1, "molecules_in_the_cell": 2, "k_points": "4×9", "energy_of_the_equation_per_molecule_eV": {"rev-vdW-DF2": -2.77, "r²SCAN+rVV10": -2.77, "optB88-vdW": -3.08, "BEEF-vdW": -2.48}, "energy_per_area_in_rev-vdW-DF2_eV_per_nm²": -11.5, "change_of_work_function_eV": {"rev-vdW-DF2": -1.76, "r²SCAN+rVV10": -1.88, "optB88-vdW": -1.73, "BEEF-vdW": -1.69}, "work_function_of_the_clean_slab_eV": {"rev-vdW-DF2": 4.23, "r²SCAN+rVV10": 4.15, "optB88-vdW": 4.21, "BEEF-vdW": 4.27}, "tilt_of_each_tail_degrees": [42, 41], "thickness_Å": 7.3, "gauche_bonds_within_the_cell's_tails": 0, "each_molecule's_bonds_to_the_face_Å": ["O–Al 1.91, O–Al 1.99", "O–Al 1.90, O–Al 1.98"], "packings_relaxed_with_the_potential": 239, "DFT's_other_packings_above_it_eV_per_molecule": [0.11, 0.14, 0.19]}, {"molecules_per_nm²": 3.63, "area_per_molecule_Å²": 27.6, "molecules_in_the_cell": 1, "k_points": "7×8", "energy_of_the_equation_per_molecule_eV": {"rev-vdW-DF2": -2.76, "r²SCAN+rVV10": -2.75, "optB88-vdW": -3.05, "BEEF-vdW": -2.44}, "energy_per_area_in_rev-vdW-DF2_eV_per_nm²": -10.0, "change_of_work_function_eV": {"rev-vdW-DF2": -1.71, "r²SCAN+rVV10": -1.81, "optB88-vdW": -1.69, "BEEF-vdW": -1.64}, "work_function_of_the_clean_slab_eV": {"rev-vdW-DF2": 4.25, "r²SCAN+rVV10": 4.17, "optB88-vdW": 4.23, "BEEF-vdW": 4.29}, "tilt_of_each_tail_degrees": [62], "thickness_Å": 6.1, "gauche_bonds_within_the_cell's_tails": 0, "each_molecule's_bonds_to_the_face_Å": ["O–Al 1.91, O–Al 1.98"], "packings_relaxed_with_the_potential": 227, "DFT's_other_packings_above_it_eV_per_molecule": [0.01, 0.05]}], "between_the_densities": {"molecules_per_nm²_with_the_lowest_energy_per_molecule": {"rev-vdW-DF2": 4.15, "r²SCAN+rVV10": 4.15, "optB88-vdW": 4.15, "BEEF-vdW": 4.15}, "one_density_is_within_0.05_eV_of_the_lowest_in_every_method": true, "energy_of_each_added_molecule_eV": {"from 3.63 to 4.15 per nm²": {"rev-vdW-DF2": -2.9, "r²SCAN+rVV10": -3.0, "optB88-vdW": -3.2, "BEEF-vdW": -2.8}, "from 4.15 to 4.84 per nm²": {"rev-vdW-DF2": -2.1, "r²SCAN+rVV10": -2.5, "optB88-vdW": -2.4, "BEEF-vdW": -1.0}}, "note": "An added molecule's energy is a small difference between two layers, which magnifies their errors several times."}, "structure_of_one_layer": {"molecules_per_nm²": 4.84, "cell_Å": [[-4.23, -2.442, 0.0], [0.0, -4.885, 0.0], [0.0, 0.0, 36.0]], "atoms_Å": ["Al -2.82 -3.26 1.00 held", "Al -1.41 -4.07 3.30 held", "Al -0.00 -0.04 5.74", "Al -2.79 -3.24 8.26", "Al -1.41 -0.81 1.00 held", "Al 0.00 -1.63 3.30 held", "Al -2.79 -4.86 5.71", "Al -1.42 -0.79 8.27", "Al 0.00 -3.26 1.00 held", "Al -2.82 -1.63 3.30 held", "Al -1.45 -2.42 5.70", "Al -0.00 -3.23 7.89", "O -1.30 -5.55 10.26", "P 0.05 -5.23 10.93", "O 1.26 -5.78 10.18", "O 0.26 -3.64 11.08", "C 0.02 -5.82 12.63", "C 1.31 -5.49 13.39", "C 1.37 -6.12 14.78", "C 2.63 -5.74 15.55", "H 1.18 -3.35 10.80", "H -0.14 -6.91 12.58", "H -0.86 -5.37 13.12", "H 1.40 -4.39 13.48", "H 2.18 -5.81 12.79", "H 1.32 -7.22 14.68", "H 0.48 -5.83 15.36", "H 2.67 -6.21 16.54", "H 3.54 -6.04 14.99", "H 2.69 -4.65 15.69"]}, "run_times": ["rev-vdW-DF2 relaxation of a molecule in VASP, with the learned potential PET-MAD-S choosing the steps, 4 runs (19 atoms): 325 to 1,616 s each on 32 vCPUs (AMD EPYC).", "single points of a molecule in VASP, in rev-vdW-DF2, optB88-vdW, BEEF-vdW (19 atoms): 177 s on 32 vCPUs (Intel Xeon).", "single points of a molecule in VASP, in r²SCAN+rVV10 (19 atoms): 283 s on 32 vCPUs (AMD EPYC).", "rev-vdW-DF2 relaxation of a molecule in VASP, with the learned potential PET-MAD-S choosing the steps (2 atoms): 160 s on 8 vCPUs (AMD EPYC).", "single points of a molecule in VASP, in rev-vdW-DF2, optB88-vdW, BEEF-vdW (2 atoms): 206 s on 8 vCPUs (AMD EPYC).", "single points of a molecule in VASP, in r²SCAN+rVV10 (2 atoms): 183 s on 8 vCPUs (AMD EPYC).", "search over packings with the learned potential PET-MAD-S and D3, 12 runs (24 to 34 atoms): 143 to 291 s each on 16 vCPUs (AMD EPYC, Intel Xeon).", "rev-vdW-DF2 relaxation in VASP, with the learned potential PET-MAD-S choosing the steps, 13 runs (12 to 34 atoms): 279 to 968 s each on 16 vCPUs (AMD EPYC, Intel Xeon).", "single points in VASP, in rev-vdW-DF2, optB88-vdW, BEEF-vdW, 7 runs (12 to 34 atoms): 394 to 1,009 s each on 16 vCPUs (AMD EPYC).", "single points in VASP, in r²SCAN+rVV10, 6 runs (12 to 64 atoms): 702 to 1,765 s each on 32 vCPUs (AMD EPYC).", "single points in VASP, in rev-vdW-DF2, with spin, 2 runs (30 to 34 atoms): 336 to 388 s each on 16 vCPUs (AMD EPYC).", "search over packings with the learned potential PET-MAD-S and D3, 6 runs (52 to 64 atoms): 304 to 520 s each on 32 vCPUs (AMD EPYC, Intel Xeon).", "rev-vdW-DF2 relaxation in VASP, with the learned potential PET-MAD-S choosing the steps, 4 runs (64 atoms): 1,165 to 1,588 s each on 32 vCPUs (AMD EPYC, Intel Xeon).", "single points in VASP, in rev-vdW-DF2, optB88-vdW, BEEF-vdW (64 atoms): 1,275 s on 32 vCPUs (AMD EPYC).", "single points in VASP, in rev-vdW-DF2, with spin (64 atoms): 661 s on 32 vCPUs (AMD EPYC)."]}